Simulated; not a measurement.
{"formula": "YOs3O9", "space_group": "P2_1/m", "property": "magnetic ground state among collinear orders", "method": {"name": "r²SCAN", "program": "dft", "known_error": "On insulators without a U in our tests, it told rightly whether a magnet has a net moment or is an antiferromagnet in 124 of 135, missed measured ordered moments by 0.4 μB on average, and gave an order to 9 of 22 that really have none. Its competing phases and elements may have used any of our builds. Put on one zero, their energies agreed within 0.13 meV per atom in nine of ten, but about one magnetic run in fifty ended in another state."}, "notes": ["The moments are spins alone, and a site's is that within a sphere whose radius is about 0.4 of its atom's shortest bond. That holds only a third to three quarters of a 4d or 5d ion's spin.", "A label such as Os1 counts that element's sites, in the structure's order.", "The values with spin–orbit coupling rest on a further run, with no atom moved and the spins started along c. All the others leave it out.", "The ground state's band edges weren't searched for again with spin–orbit coupling, so its gap with that may be too wide. The ground state's two gaps alone don't show whether spin–orbit coupling has inverted the bands.", "With spin–orbit coupling a gap in r²SCAN is usually too narrow, unless the bands are inverted, so it needn't be nearer the real one than the gap without.", "The magnetic orders were compared without spin–orbit coupling, which is strong on Os, and can change which is lowest."], "caution": "Some of these results are doubtful; see the notes after them.", "values": {"magnetic_order": "antiferromagnetic", "kind_of_order_is_decided_in_this_method": true, "net_moment_μB_per_formula_unit": 0.0, "site_moments_μB": {"Os1": [0.73, -0.73], "Os2": [0.96, -0.96], "O4": [0.09, -0.09], "O6": [0.16, -0.16]}, "with_spin_orbit": {"sizes_of_spin_moments_μB": {"Os": {"from": 0.68, "to": 0.9}, "O": {"from": 0.0, "to": 0.15}}}, "without_it_on_the_same_k_points": {"sizes_of_spin_moments_μB": {"Os": {"from": 0.73, "to": 0.96}, "O": {"from": 0.0, "to": 0.16}}}, "list_of_orders": [{"order": "the ground state's order (spins opposed in all of the Os2–Os2 pairs at 3.15 Å, all of the Os1–Os2 pairs at 3.58 Å, all of the Os2–Os2 pairs at 3.61 Å and all of the Os1–Os1 pairs at 3.66 Å)", "energy_meV_per_magnetic_atom": -73}, {"order": "spins opposed in none of the Os2–Os2 pairs at 3.15 Å, all of the Os1–Os2 pairs at 3.58 Å, all of the Os2–Os2 pairs at 3.61 Å and all of the Os1–Os1 pairs at 3.66 Å", "energy_meV_per_magnetic_atom": -63}, {"order": "spins opposed in all of the Os2–Os2 pairs at 3.15 Å, half of the Os1–Os2 pairs at 3.58 Å, all of the Os2–Os2 pairs at 3.61 Å and all of the Os1–Os1 pairs at 3.66 Å", "energy_meV_per_magnetic_atom": -32}, {"order": "spins opposed in none of the Os2–Os2 pairs at 3.15 Å, all of the Os1–Os2 pairs at 3.58 Å, none of the Os2–Os2 pairs at 3.61 Å and none of the Os1–Os1 pairs at 3.66 Å", "energy_meV_per_magnetic_atom": 0}]}, "structure": {"cell": {"a": 5.197, "b": 7.324, "c": 8.057, "beta": 94.22}, "sites": [["Y", "2e", 0.0337, 0.25, 0.4294], ["Os", "2a", 0, 0, 0], ["Os", "4f", 0.464, 0.0045, 0.6933], ["O", "2e", 0.097, 0.25, 0.9863], ["O", "2e", 0.3323, 0.25, 0.6625], ["O", "2e", 0.4136, 0.25, 0.3068], ["O", "4f", 0.1505, 0.5632, 0.7883], ["O", "4f", 0.259, 0.5415, 0.4707], ["O", "4f", 0.314, 0.5524, 0.1229]], "relaxed_in": "r²SCAN", "starting_structure": "a guess, made by putting other elements into another crystal's structure, and relaxing or resizing it with learned potentials"}, "ground_state": {"method": "r²SCAN", "program": "dft", "energy_above_hull_meV_per_atom": 0}, "notes_on_the_results": {"notes": ["By their coarse meshes of k-points, the list's energies can be several meV off.", "Spins are opposed in all of the Os2–Os2 pairs at 3.16 Å and in all of the Os1–Os2 pairs at 3.58 Å. The pairs that O bridges at over 140° are Os–O–Os at 3.59 to 3.73 Å (142 to 148°), all opposed.", "This is the lowest state found from 25 collinear starts. The list's distances and energies, per Os, are from rougher runs with fewer k-points, on the structure relaxed from parallel spins. With the two compared states relaxed and with the full k-points, this state lies 83 meV per Os below the state that parallel spins led to. Some spins of a parallel start turned over by themselves, so there is no relaxed parallel state to compare with. The list leaves out further states, from −24 up. In the list, the state at 0 is a metal.", "By our own fit to the orders' energies, the couplings compete. So a non-collinear order, which this search leaves out, may be lower.", "Without a U, the gap in r²SCAN of a compound with moments on an open d shell can be several times too narrow."]}}